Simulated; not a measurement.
{"formula": "Pb4Gd3BiO14", "space_group": "R-3m", "property": "magnetic ground state among collinear orders", "method": {"name": "r²SCAN", "program": "dft", "known_error": "On compounds whose moments are Gd's in our tests, it told rightly whether a magnet has a net moment or is an antiferromagnet in 74 of 88, and gave a net moment to 14 of the 68 antiferromagnets. Its competing phases and elements may have used any of our builds. Put on one zero, their energies agreed within 0.13 meV per atom in nine of ten, but about one magnetic run in fifty ended in another state."}, "notes": ["The moments are spins alone, and a site's is that within a sphere whose radius is about 0.4 of its atom's shortest bond.", "The values with spin–orbit coupling rest on a further run, with no atom moved and the spins started along c. All the others leave it out.", "The gap in r²SCAN is typically 20 to 30% too narrow, by our tests."], "caution": "Some of these results are doubtful; see the notes after them.", "values": {"magnetic_order": "ferrimagnetic", "kind_of_order_is_decided_in_this_method": false, "net_moment_μB_per_formula_unit": 7.0, "magnetisation_T": 0.26, "site_moments_μB": {"Gd": [6.87, -6.87]}, "with_spin_orbit": {"sizes_of_spin_moments_μB": {"Gd": 6.85}, "net_spin_moment_μB_per_formula_unit": 6.97}, "without_it_on_the_same_k_points": {"sizes_of_spin_moments_μB": {"Gd": 6.87}, "net_spin_moment_μB_per_formula_unit": 7.0}, "list_of_orders": [{"order": "the ground state's order (spins opposed in 2/3 of the Gd–Gd pairs at 3.82 Å, 2/3 at 6.59 Å and 2/3 at 6.61 Å)", "energy_meV_per_magnetic_atom": -1.3}, {"order": "spins opposed in 2/3 of the Gd–Gd pairs at 3.82 Å, 1/3 at 6.59 Å and 2/3 at 6.61 Å", "energy_meV_per_magnetic_atom": -1.3}, {"order": "spins opposed in 2/3 of the Gd–Gd pairs at 3.82 Å, 1/3 at 6.59 Å and 1/3 at 6.61 Å", "energy_meV_per_magnetic_atom": -1.3}, {"order": "spins opposed in 2/3 of the Gd–Gd pairs at 3.82 Å, 2/3 at 6.59 Å and 1/3 at 6.61 Å", "energy_meV_per_magnetic_atom": -1.3}, {"order": "parallel spins", "energy_meV_per_magnetic_atom": 0}]}, "structure": {"cell": {"a": 7.635, "c": 18.639}, "sites": [["Pb", "3a", 0, 0, 0], ["Pb", "9d", 0.5, 0, 0.5], ["Gd", "9e", 0.5, 0, 0], ["Bi", "3b", 0, 0, 0.5], ["O", "6c", 0, 0, 0.3723], ["O", "18h", 0.1448, 0.8552, 0.1993], ["O", "18h", 0.1464, 0.8536, 0.9483]], "relaxed_in": "r²SCAN", "starting_structure": "a guess, made by putting other elements into another crystal's structure, and relaxing or resizing it with learned potentials"}, "ground_state": {"method": "r²SCAN", "program": "dft", "energy_above_hull_meV_per_atom": 3}, "notes_on_the_results": {"notes": ["By their coarse meshes of k-points, the list's energies can be several meV off.", "The magnetic order is undecided, since the lowest states are too close to rank with confidence. One of them has opposed spins and no net moment, and the values are for another. Spins are opposed in 2/3 of the Gd–Gd pairs at 3.82 Å.", "This is the lowest state found from six collinear starts. The list's distances and energies, per Gd, are from rougher runs with fewer k-points, on the structure relaxed from parallel spins. With the full k-points, and relaxed only where that promised a gain, this state lies 1.3 meV per Gd below parallel spins. Relaxing this order promised next to no gain, so its structure is the one to which the parallel start relaxed. In the rougher runs, an opposed order at −1.3 meV per Gd has a gap in r²SCAN that is 0.14 eV wider than parallel spins'. The list leaves out further states, from 0.0 up."]}}